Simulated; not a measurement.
{"formula": "KInSe", "space_group": "Cmcm", "property": "band gap", "method": {"name": "HSE06, without phonons or spin–orbit coupling, but for the values that name the coupling", "program": "dft", "known_error": "In our tests on 27 semiconductors to which it gave under 1 eV, HSE06 missed the measured gap by 0.2 eV on average."}, "notes": ["Coordinates of k are in the reciprocal axes of the conventional cell."], "structure": {"cell": {"a": 4.001, "b": 17.696, "c": 5.226}, "sites": [["K", "4c", 0, 0.1736, 0.25], ["In", "4c", 0, 0.9662, 0.25], ["Se", "4c", 0, 0.3605, 0.25]], "relaxed_in": "r²SCAN+rVV10", "starting_structure": "a guess, made by putting other elements into another crystal's structure, and relaxing or resizing it with learned potentials"}, "values": {"band_gap_eV": 0.58, "gap_type": "indirect", "valence_top_at": "zone-boundary point k = (0, 1, 0)", "conduction_bottom_at": "Γ", "least_direct_gap_eV": 0.64, "least_direct_gap_at": "zone-boundary point k = (0, 1, 0)", "band_gap_with_spin_orbit_eV": 0.58}, "ground_state": {"method": "r²SCAN+rVV10", "program": "dft", "energy_above_hull_meV_per_atom": 0, "band_gap_eV": 0.25, "magnetic_order": "none"}, "notes_on_the_results": {"notes": ["Spin–orbit coupling doesn't change the gap in r²SCAN on this structure, and so is taken not to change HSE06's."]}, "run_times": {"this_property": ["HSE06 single point (6 atoms, 100 k-points): 19 s on 16 vCPUs (Intel Xeon).", "HSE06 single point with band energies (6 atoms, 100 k-points, bands at 5 k-points): 22 s on 16 vCPUs (Intel Xeon).", "r²SCAN single point, 2 runs (6 atoms): 4 s (60 k-points) and 6 s (216 k-points) on 4 vCPUs (AMD EPYC).", "r²SCAN single point with band energies, 3 runs (6 atoms, 120 k-points): from 5 s (bands at 8 k-points) to 17 s (bands at 126 k-points) on 4 vCPUs, summing to 27 s.", "r²SCAN+SOC single point with band energies (6 atoms, 80 k-points, with a search for the band edges over many further k-points): 5 s on 16 vCPUs (Intel Xeon).", "Together these used 15 vCPU-minutes.", "Of these, the runs added for a study of the band edges with spin–orbit coupling (methods run: r²SCAN, r²SCAN+SOC) used 3.8 vCPU-minutes.", "A calculation may also rest on runs that weren't added for it."]}}